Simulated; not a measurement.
{"material": "I-42d CuBSe₂(101) on F-43m BeSe(110)", "family": "junctions of semiconductors and insulators", "design": {"substrate": "BeSe", "film": "CuBSe2", "fit": 1}, "method": "One abrupt interface between two stoichiometric slabs in vacuum, at 0 K, with the film strained to the substrate. Indices are on the axes of each space group's standard setting. Each crystal was relaxed beforehand in r²SCAN+rVV10 in VASP. The learned potential PET-MAD ranked its faces and endings, and with D3 chose the arrangement, and but for magnetic metals and some other magnets set the film's thinning and inner displacements and each slab's far face, which DFT holds as they are. r²SCAN+rVV10 in our DFT code (PAW, 480 eV, dipole correction) relaxed up to 6 Å on each side of the interface, and the same atoms of each slab alone, for up to three pairs of endings. The values are those of the pair with the highest work of separation less the cost of its two cuts, which is the potential's less what the bare slabs gain in DFT. Band edges are those of the unstrained bulk crystals in HSE06, plus any spin–orbit shift from r²SCAN in VASP, lined up by the atoms' potentials in each slab's middle, and followed to the interface along any field there.", "check_against_measurements": {"summary": "The valence offsets were compared with published measurements on 103 pairs, whatever face was measured, and the conduction offsets on 40, many of them derived from measured gaps. They were 0.91 and 0.93 eV off (root mean square). Half of the valence offsets were within 0.38 eV, but 19 missed by over 1 eV, and the worst by 3.9 eV. Sorted afterwards, those with a face that is said to be made neutral by a partly filled plane, or with a warning of a field, did no better than predicting no change, and those with a gap of over 6 eV were about 1.2 eV off. The work and the dipole are unchecked. About a fifth of the library was added after this comparison: most of its magnets, ordered alloys and semimetals, every crystal of over 24 atoms, and those with Pr, Nd or a noble gas.", "properties": {"valence offset": {"bar": "missed, with a mean error in a change of 0.92 eV, against a bar of 0.35 and 1.76 for predicting no change", "least_change_taken_as_resolved": "0.95 eV"}, "conduction offset": {"bar": "missed, with a mean error in a change of 0.70 eV, against a bar of 0.35 and 1.42 for predicting no change", "least_change_taken_as_resolved": "0.95 eV"}}}, "known_limit": "Our DFT code often warns that a k-mesh, which is shifted off Γ, lacks the crystal's symmetry. For 107 bulk crystals with that warning, the HSE06 gaps were within 0.1 eV of VASP's. Its effect on the slabs is untested.", "warnings": ["Nothing tests how far the two crystals would react in time, or whether this interface could be grown. Other faces, endings or oxygen contents can give very different values."], "substrate": {"formula": "BeSe", "space_group": "F-43m", "lattice_lengths_A": [5.156, 5.156, 5.156], "face": "(110)", "cells_in_the_ending": 1, "outer_planes_before_relaxing": "BeSe, BeSe at 1.8 Å", "on_the_relaxed_bare_face": "each element's outermost atom lies at a depth of 0.0 Å for Se and 0.5 Å for Be", "hse06_gap_eV": 3.34, "r2scan_rvv10_gap_without_spin_orbit_coupling_eV": 3.06, "spin_orbit_coupling_included": true, "bare_ionisation_energy_eV": 6.39, "bare_electron_affinity_eV": 3.05}, "film": {"formula": "CuBSe2", "space_group": "I-42d", "lattice_lengths_A": [5.273, 5.273, 9.643], "face": "(101)", "cells_in_the_ending": 1, "outer_planes_before_relaxing": "Cu, Se at 0.6 Å, Cu at 1.2 Å, Se at 1.9 Å", "on_the_relaxed_bare_face": "each element's outermost atom lies at a depth of 0.0 Å for Se, 0.2 Å for Cu and 1.9 Å for B", "note": "The lattice lengths are the unstrained crystal's, and the bare levels the strained film's.", "hse06_gap_eV": 2.34, "r2scan_rvv10_gap_without_spin_orbit_coupling_eV": 1.66, "spin_orbit_coupling_included": true, "bare_ionisation_energy_eV": 5.2, "bare_electron_affinity_eV": 2.86}, "fit": "2 cells of CuBSe₂(101) on 3 of BeSe(110), with [010] along [001], in 56.4 Å² and 124 atoms; the film is strained by −0.5% and −2.2% in the plane and +1.3% along its normal", "values": {"valence_offset_eV": 1.37, "conduction_offset_eV": 0.38, "work_of_separation_J_per_m2": 0.38, "shortest_distance_across_A": 2.29, "interface_dipole_eV": 0.19, "alignment": "staggered (type II), with the lower conduction edge in BeSe and the higher valence edge in CuBSe₂"}, "standard_errors": {}, "definitions": {"valence_offset_eV": "The film's valence edge less the substrate's.", "conduction_offset_eV": "The film's conduction edge less the substrate's.", "work_of_separation_J_per_m2": "The energy to part the interface into two relaxed slabs, with the film still strained.", "shortest_distance_across_A": "The shortest distance between an atom of the substrate and one of the film.", "interface_dipole_eV": "How far joining raises the film's levels against the substrate's, from where a common vacuum level puts them."}, "search": ["the learned potential PET-MAD, with D3's dispersion, relaxed 32 placings of 2 pairs of endings, and has a work of separation of 0.46 J/m² for this one", "BeSe ends, before relaxing and in one cell of its face, in BeSe, BeSe at 1.8 Å", "CuBSe₂ ends, before relaxing and in one cell of its face, in Cu, Se at 0.6 Å, Cu at 1.2 Å, Se at 1.9 Å"], "other_endings": ["in the same DFT with CuBSe₂ ending in Se, B at 0.4 Å, Se at 0.9 Å, B at 1.5 Å, which ranks 0.19 J/m² behind: valence offset +0.67 eV, conduction offset −0.32 eV, dipole −0.02 eV and work of separation 0.19 J/m², with a bare ionisation energy of 5.69 eV for CuBSe₂ and Se–Se nearest across (its joined cell's furthest atom, of B, moved 0.75 Å)"], "bonding": "shortest distance across 2.29 Å (Se–Be, the film's atom first); contacts within 1.17 times their covalent radii and 0.7 Å of both atoms' shortest: Se–Be 1.8 per nm² at 2.29 Å, Cu–Se 3.5 per nm² at 2.34–2.40 Å", "structure": {"cell_A": [[0.0, 5.156, 0.0], [-10.936, 0.0, 0.0], [0.0, 0.0, 50.4]], "symbols": "Be Se Be Se Be Se Be Se Be Se Be Se Be Se Be Se Be Se Be Se Be Se Be Se Be Se Be Se Be Se Be Se Be Se Be Se Be Se Be Se Be Se Be Se Be Se Be Se Be Se Be Se Be Se Be Se Be Se Be Se Se B Se B Se Cu Se Cu Se B Se B Se Cu Se Cu Se B Se B Se Cu Se Cu Se B Se B Se Cu Se Cu Se B Se B Se Cu Se Cu Se B Se B Se Cu Se Cu Se B Se B Se Cu Se Cu Se B Se B Se Cu Se Cu", "substrate_atoms": 60, "positions_from_the_learned_potential_A": [[-5.47, 2.21, 7.64], [-7.29, 1.21, 7.09], [-7.29, 0.01, 8.97], [-5.47, 3.87, 9.03], [-5.47, 2.57, 10.86], [-7.29, 1.28, 10.84], [-7.29, 0.0, 12.66], [-5.47, 3.87, 12.66], [-5.47, 2.58, 14.49], [-7.29, 1.29, 14.49], [-7.29, 0.0, 16.31], [-5.47, 3.87, 16.31], [-5.47, 2.58, 18.13], [-7.29, 1.29, 18.13], [-7.26, 0.0, 19.92], [-5.45, 3.85, 20.0], [-5.43, 2.57, 21.85], [-7.27, 1.35, 21.74], [-7.27, 4.89, 23.13], [-5.48, 3.83, 23.78], [-1.82, 2.21, 7.64], [-3.64, 1.21, 7.09], [-3.64, 0.01, 8.97], [-1.82, 3.87, 9.03], [-1.82, 2.57, 10.86], [-3.64, 1.28, 10.84], [-3.65, 0.0, 12.66], [-1.82, 3.87, 12.66], [-1.82, 2.58, 14.49], [-3.65, 1.29, 14.49], [-3.65, 0.0, 16.31], [-1.82, 3.87, 16.31], [-1.82, 2.58, 18.13], [-3.65, 1.29, 18.13], [-3.66, 0.02, 19.99], [-1.85, 3.87, 19.94], [-1.88, 2.55, 21.72], [-3.65, 1.23, 21.93], [-3.58, 4.98, 23.78], [-1.76, 3.75, 23.56], [-9.11, 2.21, 7.64], [-10.93, 1.21, 7.09], [-10.93, 0.01, 8.97], [-9.11, 3.87, 9.03], [-9.11, 2.57, 10.86], [-10.94, 1.28, 10.84], [-10.94, 0.0, 12.66], [-9.11, 3.87, 12.66], [-9.11, 2.58, 14.49], [-10.94, 1.29, 14.49], [-10.94, 0.0, 16.31], [-9.11, 3.87, 16.31], [-9.11, 2.58, 18.13], [-10.94, 1.29, 18.13], [-0.01, 5.14, 19.89], [-9.1, 3.88, 19.9], [-9.12, 2.61, 21.69], [-0.02, 1.34, 21.68], [-0.0, 4.88, 23.05], [-9.13, 3.92, 23.44], [-4.42, 3.33, 43.31], [-2.94, 4.31, 42.42], [-1.14, 3.5, 42.6], [-5.02, 2.01, 41.86], [-3.32, 0.8, 41.44], [-1.51, 2.1, 40.71], [-10.84, 0.48, 40.09], [-3.65, 4.59, 39.54], [-1.86, 3.3, 38.71], [-0.29, 4.6, 38.34], [-4.08, 0.95, 37.76], [-2.4, 2.02, 37.17], [-0.82, 0.73, 36.82], [-4.51, 4.61, 35.99], [-2.81, 3.07, 35.42], [-1.12, 4.61, 34.85], [-4.81, 0.73, 34.02], [-3.23, 2.02, 33.67], [-1.56, 0.95, 33.08], [-10.82, 2.02, 32.49], [-3.77, 3.31, 32.13], [-1.99, 4.61, 31.3], [-0.31, 3.08, 30.74], [-4.06, 2.09, 30.13], [-2.29, 0.76, 29.32], [-0.73, 2.04, 28.97], [-4.46, 3.58, 28.31], [-2.79, 4.72, 27.71], [-1.2, 3.4, 27.42], [-4.97, 2.03, 26.67], [-3.24, 0.62, 25.91], [-1.82, 2.36, 25.43], [-9.88, 0.75, 43.31], [-8.41, 1.73, 42.42], [-6.61, 0.92, 42.6], [-10.49, 4.59, 41.86], [-8.79, 3.37, 41.44], [-6.97, 4.68, 40.71], [-5.37, 3.06, 40.09], [-9.12, 2.01, 39.54], [-7.33, 0.73, 38.71], [-5.76, 2.02, 38.34], [-9.54, 3.53, 37.76], [-7.87, 4.6, 37.17], [-6.29, 3.31, 36.82], [-9.98, 2.03, 35.99], [-8.28, 0.49, 35.42], [-6.59, 2.04, 34.85], [-10.28, 3.3, 34.02], [-8.7, 4.59, 33.67], [-7.03, 3.53, 33.08], [-5.35, 4.6, 32.49], [-9.24, 0.73, 32.13], [-7.46, 2.03, 31.3], [-5.73, 0.51, 30.74], [-9.51, 4.56, 30.2], [-7.69, 3.29, 29.39], [-6.13, 4.6, 28.99], [-9.97, 0.94, 28.48], [-8.26, 1.96, 27.91], [-6.71, 0.64, 27.45], [-10.03, 4.35, 26.97], [-8.68, 2.68, 26.11], [-6.76, 3.97, 25.8]], "relaxed_positions_A": [[-5.47, 2.21, 7.64], [-7.29, 1.21, 7.09], [-7.29, 0.01, 8.97], [-5.47, 3.87, 9.03], [-5.47, 2.57, 10.86], [-7.29, 1.28, 10.84], [-7.29, 0.0, 12.66], [-5.47, 3.87, 12.66], [-5.47, 2.58, 14.49], [-7.29, 1.29, 14.49], [-7.29, 0.0, 16.31], [-5.47, 3.87, 16.31], [-5.47, 2.58, 18.13], [-7.29, 1.29, 18.13], [-7.27, -0.0, 19.94], [-5.45, 3.85, 20.0], [-5.43, 2.58, 21.88], [-7.27, 1.34, 21.75], [-7.28, 4.91, 23.18], [-5.48, 3.84, 23.78], [-1.82, 2.21, 7.64], [-3.64, 1.21, 7.09], [-3.64, 0.01, 8.97], [-1.82, 3.87, 9.03], [-1.82, 2.57, 10.86], [-3.64, 1.28, 10.84], [-3.65, 0.0, 12.66], [-1.82, 3.87, 12.66], [-1.82, 2.58, 14.49], [-3.65, 1.29, 14.49], [-3.65, 0.0, 16.31], [-1.82, 3.87, 16.31], [-1.82, 2.58, 18.13], [-3.65, 1.29, 18.13], [-3.66, 0.02, 20.01], [-1.85, 3.87, 19.94], [-1.88, 2.55, 21.75], [-3.65, 1.24, 21.93], [-3.57, 4.98, 23.82], [-1.75, 3.74, 23.59], [-9.11, 2.21, 7.64], [-10.93, 1.21, 7.09], [-10.93, 0.01, 8.97], [-9.11, 3.87, 9.03], [-9.11, 2.57, 10.86], [-10.94, 1.28, 10.84], [-10.94, 0.0, 12.66], [-9.11, 3.87, 12.66], [-9.11, 2.58, 14.49], [-10.94, 1.29, 14.49], [-10.94, 0.0, 16.31], [-9.11, 3.87, 16.31], [-9.11, 2.58, 18.13], [-10.94, 1.29, 18.13], [-0.01, 5.14, 19.91], [-9.11, 3.88, 19.89], [-9.12, 2.59, 21.7], [-0.03, 1.33, 21.69], [-0.0, 4.9, 23.11], [-9.13, 3.91, 23.43], [-4.39, 3.32, 43.33], [-2.92, 4.29, 42.45], [-1.11, 3.48, 42.63], [-5.0, 2.0, 41.88], [-3.3, 0.78, 41.47], [-1.48, 2.09, 40.73], [-10.81, 0.47, 40.12], [-3.63, 4.58, 39.56], [-1.84, 3.29, 38.73], [-0.27, 4.58, 38.37], [-4.05, 0.94, 37.79], [-2.37, 2.0, 37.2], [-0.8, 0.71, 36.84], [-4.48, 4.6, 36.01], [-2.79, 3.06, 35.44], [-1.09, 4.6, 34.88], [-4.78, 0.71, 34.05], [-3.21, 2.0, 33.69], [-1.53, 0.94, 33.1], [-10.79, 2.0, 32.51], [-3.75, 3.29, 32.16], [-1.97, 4.6, 31.33], [-0.28, 3.07, 30.76], [-4.05, 2.08, 30.15], [-2.28, 0.75, 29.36], [-0.71, 2.02, 29.0], [-4.46, 3.57, 28.34], [-2.79, 4.71, 27.77], [-1.21, 3.38, 27.45], [-4.98, 2.01, 26.72], [-3.26, 0.59, 25.95], [-1.89, 2.35, 25.47], [-9.86, 0.74, 43.33], [-8.39, 1.71, 42.45], [-6.58, 0.91, 42.63], [-10.46, 4.58, 41.88], [-8.76, 3.36, 41.47], [-6.95, 4.66, 40.73], [-5.35, 3.05, 40.12], [-9.09, 2.0, 39.56], [-7.3, 0.71, 38.73], [-5.74, 2.0, 38.37], [-9.52, 3.51, 37.79], [-7.84, 4.58, 37.2], [-6.27, 3.29, 36.84], [-9.95, 2.02, 36.01], [-8.26, 0.48, 35.44], [-6.56, 2.02, 34.88], [-10.25, 3.29, 34.05], [-8.68, 4.58, 33.69], [-7.0, 3.51, 33.1], [-5.32, 4.58, 32.51], [-9.22, 0.71, 32.16], [-7.43, 2.02, 31.33], [-5.71, 0.49, 30.76], [-9.51, 4.57, 30.2], [-7.69, 3.28, 29.43], [-6.14, 4.58, 29.03], [-9.96, 0.94, 28.48], [-8.25, 1.98, 27.93], [-6.72, 0.63, 27.49], [-10.05, 4.34, 26.98], [-8.65, 2.7, 26.13], [-6.69, 3.93, 25.85]], "largest_force_eV_per_A": 0.02}, "run_times": ["structure search with the learned potential PET-MAD and D3 (124 atoms): 181 s on 16 vCPUs (AMD EPYC).", "r²SCAN+rVV10 potentials and edges of a bulk crystal in our DFT code, 2 runs (2 to 8 atoms): 5 to 9 s each on 16 vCPUs (AMD EPYC, Intel Xeon).", "HSE06 band edges of a bulk crystal in our DFT code, 2 runs (2 to 8 atoms): 9 to 15 s each on 16 vCPUs (AMD EPYC).", "r²SCAN+rVV10 relaxation of a slab in our DFT code, 5 runs (60 to 124 atoms): 65 to 450 s each on 16 vCPUs (AMD EPYC, Intel Xeon).", "r²SCAN+rVV10 single point of a slab in our DFT code, 5 runs (60 to 124 atoms): 28 to 132 s each on 16 vCPUs (AMD EPYC, Intel Xeon)."]}